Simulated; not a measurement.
{"reaction": "Sc(N(CH3)2)3 + AlH3 → ScH(N(CH3)2)2 + AlH2(N(CH3)2)", "what": "Exchange of ligands in the gas: N(CH3)2 on Sc changes places with H on the Al of AlH3.", "about": "One reaction of two uncharged molecules in the gas. The first is a precursor for atomic layer or chemical vapour deposition, a fragment of one or the product of its earlier exchanges, and the other a co-reactant, etchant, by-product or radical that it may meet. Such reactions run where doses overlap, and are only analogues of those on a surface. The reaction was listed by rule, so the same pair may react faster in another way, and its molecules may never have been made. Each is taken as a monomer, though some, such as BH3 and many of Al's, dimerise. Formulas show which atoms are joined, and no multiple bonds.", "method": {"program": "PySCF 2.15.1, in Gaussian basis sets with density fitting. Elements beyond Kr have scalar-relativistic core potentials, and lighter ones no relativity.", "search": "The learned potential OrbMol-v2 searched each molecule's shapes, conformers and spins. It sought the path from random guesses with the bonds half made, and by drawing the free molecules together, and followed each saddle down on both sides. Isomers of one complex are taken to interconvert freely.", "structures": "The lowest few forms of each molecule and the lowest path's saddles were relaxed in ωB97X-D3(BJ), in def2-TZVP with def2-SVP on C and H. So were that path's intermediates, and the reactants' complex and the deepest one where the potential binds them by over 34 kJ/mol, in one whole spin. That functional also gave the harmonic vibrations (by finite differences), the dipoles, the Mayer bond orders and the Hirshfeld charges, whose free atoms are spherical, spin-restricted Hartree–Fock ones.", "energies": "Single points on those structures in def2-TZVPD, with no counterpoise correction. ωB97M-V is the main method, and each molecule has the spin that is lowest in it. Open shells are unrestricted, and so is a singlet saddle, pair's complex or molecule with a partly filled d shell, where ωB97X-D3(BJ) finds that lower. Those states were tested for stability only in that functional, from which the others start. The d⁰ molecules of Cr, Ru and Os were tested too, unless a doubt says otherwise, but are taken as open shells only where all four functionals prefer that by 8 kJ/mol or more, since exact exchange favours it. Other singlet molecules are restricted and untested. r²SCAN has no exact exchange, and usually puts barriers too low. Spin–orbit coupling is left out, but for the levels of free O, OH and halogen atoms, which are from separate first-order PBE0 runs in our DFT code.", "thermal_terms": "Ideal gases at 1 bar, of rigid rotors with unscaled harmonic vibrations, each in one conformer. The entropy of modes under about 100 cm⁻¹ is damped by Grimme's formula. All the methods share these terms.", "rates": "Transition-state theory from the free reactants over each saddle, with Eckart's tunnelling. That is in series with their meeting, as hard spheres 5 Å across, and with the products' parting, by detailed balance with such a meeting (or for a single product, with its falling apart at kT/h). They're forward rates, in the limit of high pressure, with any complex in a steady state. An error of 10 kJ/mol changes one eightfold at 300 °C. The shared entropies' error can be tenfold too, and isn't in the spread."}, "known_errors": ["Against measurements on small molecules, ωB97M-V missed three of our five marks. Its reaction enthalpies are off by 7 kJ/mol on average (8%) in 27 cases with no transition metal, which passed, and by 20 (24%) in 14 with one, which missed. Its 16 rates of abstraction are off threefold on average, which passed. Its 12 other rates are off twentyfold, and their changes between like cases by 106%, which missed. The worst are its only two of transition metals: Ti(NMe2)4 with NH3 is ten million times too slow, for no known reason, and Fe(CO)4 with H2, which changes spin, 20,000 times too fast. Its 20 activation energies are off by 7 kJ/mol (42%), which missed. In that order CCSD(T), which lacks that Ti case, is off by 6%, 16%, elevenfold, eightfold and 21%. Four more cases have no calculated rate. Nearly all the rates are of silanes and germanes, and none is of Mo, W, Ru, Rh or Ir, nor of an exchange between centres, a silylation, an addition to an oxo or a transfer of O.", "In 47 random cases with a rate, most of them small, a separate search from other random starts gave one over ten times higher in 1 (2%), by 300,000 times, and over ten times lower in 2.", "DFT refines only the potential's lowest saddle for a stage, unless that fails. "], "molecules": {"Sc(N(CH3)2)3": {"spin": "singlet", "reacting_bonds": ["Sc–N 2.00 Å, order 0.88"], "charges_e": ["Sc +0.68"], "dipole_D": 0.02, "symmetry_number": 6}, "AlH3": {"spin": "singlet", "reacting_bonds": ["Al–H 1.59 Å, order 0.95"], "charges_e": ["Al +0.49"], "dipole_D": 0.0, "symmetry_number": 6}, "ScH(N(CH3)2)2": {"spin": "singlet", "reacting_bonds": ["Sc–H 1.87 Å, order 0.95"], "charges_e": ["Sc +0.64"], "dipole_D": 1.93, "symmetry_number": 2}, "AlH2(N(CH3)2)": {"spin": "singlet", "reacting_bonds": ["Al–N 1.77 Å, order 1.20"], "charges_e": ["Al +0.49"], "dipole_D": 1.06, "symmetry_number": 2}}, "reaction_enthalpy_at_298_K_kJ_mol": {"ωB97M-V": -3.1, "PW6B95-D3(BJ)": 0.6, "PBE0-D3(BJ)": 1.5, "r²SCAN-D4": 0.3, "range": "4.6 kJ/mol, of values near zero", "signs": "too near zero to tell"}, "of_which_zero_point_kJ_mol": 4.1, "reaction_entropy_at_298_K_J_mol_K": 17.1, "ωB97M-V_reaction_free_energy_at_1_bar_kJ_mol": {"100 °C": -10.3, "200 °C": -13.3, "300 °C": -16.5, "400 °C": -19.8}, "paths": [{"whole_spin": "singlet", "tries": 88, "path": "The lowest found. A lower one may exist.", "stages": [{"no_barrier": "On the potential the free reactants can fall together into an intermediate with both the old and the new bonds with no barrier. ωB97X-D3(BJ) single points at 24 places on that approach, from +4 to -256 kJ/mol over those molecules in their lowest spins, show none over 4 kJ/mol, though one between two of them wouldn't show, and that functional and basis tend to bind more than ωB97M-V does."}, {"no_barrier": "On the potential the free products can fall together into an intermediate with both the old and the new bonds with no barrier. ωB97X-D3(BJ) single points at 24 places on that approach, from +5 to -258 kJ/mol over those molecules in their lowest spins, show none over 4 kJ/mol, though one between two of them wouldn't show, and that functional and basis tend to bind more than ωB97M-V does."}], "lowest_complexes_found": [{"what": "the products' complex", "enthalpy_over_the_free_reactants_at_298_K_kJ_mol": {"ωB97M-V": -242.9, "PW6B95-D3(BJ)": -235.4, "PBE0-D3(BJ)": -237.2, "r²SCAN-D4": -235.5, "range": "7.5 kJ/mol, 3% of their mean size", "signs": "agree"}, "entropy_at_298_K_J_mol_K": -171.5, "parting": ["Sc–N 2.18 Å, order 0.48", "Al–H 4.38 Å, order 0.00"], "forming": ["Sc–H 1.86 Å, order 0.99", "Al–N 1.94 Å, order 0.64"], "other_bonds_between_the_two": ["N–Al 1.94 Å, order 0.64"], "charge_on_the_first_reactants_atoms_e": 0.26}, {"what": "an intermediate with both the old and the new bonds", "enthalpy_over_the_free_reactants_at_298_K_kJ_mol": {"ωB97M-V": -215.3, "PW6B95-D3(BJ)": -218.2, "PBE0-D3(BJ)": -218.9, "r²SCAN-D4": -219.7, "range": "4.4 kJ/mol, 2% of their mean size", "signs": "agree"}, "entropy_at_298_K_J_mol_K": -162.2, "parting": ["Sc–N 2.21 Å, order 0.43", "Al–H 1.71 Å, order 0.56"], "forming": ["Sc–H 2.03 Å, order 0.41", "Al–N 1.93 Å, order 0.65"], "other_bonds_between_the_two": ["Sc–Al 2.90 Å, order 0.21"], "charge_on_the_first_reactants_atoms_e": 0.15}]}], "rates": {"no_saddle": "The methods enter only by the reaction's free energy, so their agreement says nothing of the rate's error.", "°C": [100, 200, 300, 400], "log10_rate_constant_cm3_per_molecule_and_s": {"ωB97M-V": [-9.4, -9.3, -9.3, -9.2], "PW6B95-D3(BJ)": [-9.4, -9.4, -9.3, -9.3], "PBE0-D3(BJ)": [-9.4, -9.4, -9.3, -9.3], "r²SCAN-D4": [-9.4, -9.4, -9.3, -9.3], "range": [0.0, 0.1, 0.0, 0.1]}, "ωB97M-V_log10_chance_per_collision": [0.0, 0.0, 0.0, 0.0], "ωB97M-V_limited_at_300_°C_by": "the reactants' meeting, so this is only a ceiling, and the need to line up can make the real rate far lower"}, "doubts": ["Some of these results are doubtful; see the notes after them."], "notes_on_the_results": {"doubts": ["At 100 °C and 1 bar a complex's free energy in ωB97M-V is 169 kJ/mol under both the free reactants' and the products'. So once collisions have cooled it the pair can be held there, and the products may come far more slowly than this rate, which counts only free reactants."]}, "run_times": ["search over shapes, conformers and spins, with the learned potential OrbMol-v2 (28 atoms): 89 s on 16 vCPUs (AMD EPYC).", "ωB97X-D3(BJ) relaxations and vibrations, and single points in four functionals, in PySCF (28 atoms): 1,574 s on 16 vCPUs (AMD EPYC).", "search over shapes, conformers and spins, with the learned potential OrbMol-v2, 3 runs (4 to 20 atoms): 13 to 65 s each on 4 vCPUs (AMD EPYC, Intel Xeon).", "ωB97X-D3(BJ) relaxations and vibrations, and single points in four functionals, in PySCF, 2 runs (4 to 12 atoms): 15 to 282 s each on 4 vCPUs (AMD EPYC).", "ωB97X-D3(BJ) relaxations and vibrations, and single points in four functionals, in PySCF (20 atoms): 1,076 s on 8 vCPUs (AMD EPYC).", "search for a reaction's path, with the learned potential OrbMol-v2 (32 atoms): 1,370 s on 16 vCPUs (AMD EPYC).", "ωB97X-D3(BJ) single points along a path, in PySCF, 2 runs (32 atoms): 781 to 840 s each on 16 vCPUs (AMD EPYC).", "ωB97X-D3(BJ) relaxation of a complex, its vibrations, and single points in four functionals, in PySCF, 2 runs (32 atoms): 3,571 to 3,924 s each on 16 vCPUs (AMD EPYC)."]}